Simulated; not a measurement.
{"formula": "Ba13Sn8Si6P22", "space_group": "I-42m", "property": "band gap", "method": {"name": "HSE06, without phonons or spin–orbit coupling, but for the values that name the coupling", "program": "dft", "known_error": "In our tests on 150 semiconductors to which it gave 1 to 4 eV, HSE06 missed the measured gap by 0.3 eV on average, and was up to about 1 eV too narrow in ionic ones."}, "notes": ["The change that spin–orbit coupling makes to the gap is from HSE06 made self-consistent with it.", "Coordinates of k are in the reciprocal axes of the conventional cell."], "structure": {"cell": {"a": 14.086, "c": 13.406}, "sites": [["Ba", "2a", 0, 0, 0], ["Ba", "8i", 0.1696, 0.1696, 0.3263], ["Ba", "16j", 0.1252, 0.3648, 0.5811], ["Sn", "16j", 0.0508, 0.2286, 0.83], ["Si", "4d", 0, 0.5, 0.25], ["Si", "8i", 0.084, 0.084, 0.597], ["P", "4e", 0, 0, 0.2928], ["P", "8g", 0.1837, 0, 0.5], ["P", "8i", 0.1712, 0.1712, 0.9657], ["P", "8i", 0.1765, 0.1765, 0.6948], ["P", "16j", 0.0919, 0.4019, 0.3425]], "relaxed_in": "r²SCAN+rVV10", "starting_structure": "a guess, made by putting other elements into another crystal's structure, and relaxing or resizing it with learned potentials"}, "values": {"band_gap_eV": 1.39, "gap_type": "indirect", "valence_top_at": "zone-boundary point k = (0.5, 0.5, 0)", "conduction_bottom_at": "zone-boundary point k = (1, 0, 0)", "least_direct_gap_eV": 1.49, "least_direct_gap_at": "zone-boundary point k = (1, 0, 0)", "band_gap_with_spin_orbit_eV": 1.38, "least_direct_gap_with_spin_orbit_eV": 1.48}, "ground_state": {"method": "r²SCAN+rVV10", "program": "dft", "energy_above_hull_meV_per_atom": 0, "band_gap_eV": 1.07, "band_gap_with_spin_orbit_eV": 1.06, "magnetic_order": "none"}, "run_times": {"this_property": ["HSE06 single point with band energies, 2 runs (49 atoms, 4 k-points): 29 s (bands at 1 k-point) and 39 s (bands at 2 k-points) on 32 vCPUs (AMD EPYC).", "HSE06+SOC single point with band energies (49 atoms, 4 k-points, bands at 1 k-point): 3.6 min on 32 vCPUs (AMD EPYC).", "Together these used 2.5 vCPU-hours."]}}